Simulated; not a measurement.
{"title": "Ordered monolayers of R–OH (R = dodecyl) on bare NiAl(110)", "method": "Plane-wave PAW DFT in VASP 6.6.1, at 0 K with no vibrations. rev-vdW-DF2 relaxed the structures, and r²SCAN+rVV10, optB88-vdW and BEEF-vdW are single points on those. The three vdW-DFs use VASP's recommended PAW datasets at 500 eV, and r²SCAN+rVV10 harder ones at 600 eV. The single points have real-space projectors, a dipole correction and on a metal a finer mesh of k-points than the relaxations. Smearing is Gaussian, of 0.15 eV on a metal and otherwise 0.03, and energies are extrapolated to none. At each density, rigid molecules with extended chains were packed from random starts, the learned potential PET-MAD-S with D3 relaxed and varied the best of those, and DFT relaxed the lowest few. The free molecule is the lowest of up to four conformers, with its chain extended.", "known_errors": "This kind of calculation missed our marks against measured monolayers, each of which was compared at its measured density, or else at the one with the lowest energy per molecule. For 33 layers the change of work function was off by 0.5 to 0.6 eV (69 to 87%, by the functional), mostly too negative, which is about as poor as guessing one value. Only 8 of those were measured from a clean face, and there rev-vdW-DF2 was off by 0.4 eV (56%). The tilts of 22 were off by 23° (109%), mostly too large. The thicknesses of 13 were off by 18%, and the densities of 18 by 19%, both mostly too small. The energies are unchecked. A second, harder search of 55 random layers found a packing over 0.1 eV lower for 3 of them, by up to 0.3 eV (16%). It moved their changes of work function, which depend strongly on the packing, by about 0.14 eV (12%) on average, and by up to 1.6 eV. Finer k-points moved 16 layers' energies by at most 0.02 eV (0.3% on average). The layer is a perfect crystal with at most three molecules in its cell, on a flat face. So small a cell can space the heads unevenly, which overstates a layer's crowding. A real layer has disordered chains, domains and pinholes, and may rebuild the face, as thiolates do on Cu, Ag and Au by binding adatoms. The search started from the stated form of the head, with acidic protons free to move, so another form may be lower. No barrier to forming the layer, or to its falling apart, was calculated. The energies leave out the entropy that a gas loses on binding, and any solvent, so they don't by themselves say which density forms. ", "face": {"name": "bare NiAl(110)", "made": "The slab was cut from the bulk crystal, with 4 atomic layers. The lowest 2 are held at the bulk's places. It keeps the lattice constants of r²SCAN+rVV10, and was relaxed again in each layer's own cell."}, "molecule": {"formula": "C₁₂H₂₆O", "smiles": "OCCCCCCCCCCCC", "R": "dodecyl"}, "equation": "R–OH → RO* + ½ H₂", "notation": "* marks what is on the face, and a negative energy is downhill from the clean face and the gas. A tilt is from the face's normal, and the thickness runs from the clean face's highest atom to each molecule's highest, both other than H, and is averaged over the cell's molecules. The change of work function is that of the vacuum level over the face, against that under the slab.", "layers": [{"molecules_per_nm²": 4.33, "area_per_molecule_Å²": 23.1, "molecules_in_the_cell": 1, "k_points": "7×10", "energy_of_the_equation_per_molecule_eV": {"rev-vdW-DF2": -1.91, "r²SCAN+rVV10": -1.88, "optB88-vdW": -2.4, "BEEF-vdW": -1.52}, "energy_per_area_in_rev-vdW-DF2_eV_per_nm²": -8.3, "change_of_work_function_eV": {"rev-vdW-DF2": -1.9, "r²SCAN+rVV10": -1.99, "optB88-vdW": -1.89, "BEEF-vdW": -1.83}, "work_function_of_the_clean_slab_eV": {"rev-vdW-DF2": 4.9, "r²SCAN+rVV10": 4.86, "optB88-vdW": 4.89, "BEEF-vdW": 4.9}, "tilt_of_each_tail_degrees": [41], "thickness_Å": 13.1, "gauche_bonds_within_the_cell's_tails": 0, "each_molecule's_bonds_to_the_face_Å": ["O–Al 1.96, O–Al 1.98"], "packings_relaxed_with_the_potential": 64, "DFT's_other_packings_above_it_eV_per_molecule": [0.06, 0.2]}, {"molecules_per_nm²": 3.46, "area_per_molecule_Å²": 28.9, "molecules_in_the_cell": 2, "k_points": "5×6", "energy_of_the_equation_per_molecule_eV": {"rev-vdW-DF2": -1.81, "r²SCAN+rVV10": -1.78, "optB88-vdW": -2.26, "BEEF-vdW": -1.5}, "energy_per_area_in_rev-vdW-DF2_eV_per_nm²": -6.3, "change_of_work_function_eV": {"rev-vdW-DF2": -1.8, "r²SCAN+rVV10": -1.91, "optB88-vdW": -1.8, "BEEF-vdW": -1.73}, "work_function_of_the_clean_slab_eV": {"rev-vdW-DF2": 4.89, "r²SCAN+rVV10": 4.86, "optB88-vdW": 4.88, "BEEF-vdW": 4.89}, "tilt_of_each_tail_degrees": [49, 52], "thickness_Å": 11.4, "gauche_bonds_within_the_cell's_tails": 0, "each_molecule's_bonds_to_the_face_Å": ["O–Al 1.93, O–Al 1.95", "O–Al 1.95, O–Al 1.98, O–Ni 2.25"], "packings_relaxed_with_the_potential": 80, "DFT's_other_packings_above_it_eV_per_molecule": [0.02, 0.06]}], "between_the_densities": {"molecules_per_nm²_with_the_lowest_energy_per_molecule": {"rev-vdW-DF2": 4.33, "r²SCAN+rVV10": 4.33, "optB88-vdW": 4.33, "BEEF-vdW": 4.33}, "one_density_is_within_0.05_eV_of_the_lowest_in_every_method": true, "energy_of_each_added_molecule_eV": {"from 3.46 to 4.33 per nm²": {"rev-vdW-DF2": -2.3, "r²SCAN+rVV10": -2.3, "optB88-vdW": -3.0, "BEEF-vdW": -1.6}}, "note": "An added molecule's energy is a small difference between two layers, which magnifies their errors several times."}, "structure_of_one_layer": {"molecules_per_nm²": 4.33, "cell_Å": [[5.715, 0.0, 0.0], [0.0, 4.041, 0.0], [0.0, 0.0, 42.0]], "atoms_Å": ["Ni 2.86 2.02 1.00 held", "Al 4.29 0.00 1.00 held", "Ni 2.86 0.00 3.02 held", "Al 4.29 2.02 3.02 held", "Ni 2.86 2.03 5.02", "Al 4.28 0.01 5.03", "Ni 2.86 0.01 6.97", "Al 4.26 2.04 7.32", "Ni 0.00 2.02 1.00 held", "Al 1.43 0.00 1.00 held", "Ni 0.00 0.00 3.02 held", "Al 1.43 2.02 3.02 held", "Ni -0.00 2.04 5.14", "Al 1.44 0.01 5.03", "Ni 0.00 0.01 6.86", "Al 1.45 2.04 7.31", "O 5.70 1.71 8.61", "C 5.62 1.25 9.98", "C 7.00 0.89 10.51", "C 6.98 0.39 11.96", "C 8.38 0.04 12.47", "C 8.39 -0.48 13.91", "C 9.80 -0.82 14.42", "C 9.82 -1.34 15.85", "C 11.22 -1.68 16.36", "C 11.24 -2.19 17.80", "C 12.64 -2.54 18.31", "C 12.65 -3.04 19.76", "C 14.05 -3.40 20.25", "H 4.94 0.38 10.01", "H 5.16 2.06 10.58", "H 7.66 1.78 10.44", "H 7.45 0.13 9.85", "H 6.33 -0.51 12.03", "H 6.52 1.15 12.62", "H 8.83 -0.72 11.80", "H 9.02 0.93 12.40", "H 7.75 -1.37 13.99", "H 7.94 0.28 14.58", "H 10.45 0.07 14.33", "H 10.25 -1.58 13.75", "H 9.37 -0.58 16.52", "H 9.17 -2.23 15.93", "H 11.68 -2.44 15.69", "H 11.87 -0.79 16.28", "H 10.59 -3.09 17.88", "H 10.78 -1.43 18.46", "H 13.29 -1.65 18.23", "H 13.09 -3.30 17.66", "H 12.21 -2.27 20.42", "H 11.99 -3.92 19.84", "H 14.52 -4.16 19.60", "H 14.03 -3.80 21.28", "H 14.72 -2.52 20.25"]}, "run_times": ["rev-vdW-DF2 relaxation of a molecule in VASP, with the learned potential PET-MAD-S choosing the steps, 2 runs (39 atoms): 307 to 348 s each on 32 vCPUs (AMD EPYC).", "single points of a molecule in VASP, in rev-vdW-DF2, optB88-vdW, BEEF-vdW (39 atoms): 486 s on 32 vCPUs (AMD EPYC).", "single points of a molecule in VASP, in r²SCAN+rVV10 (39 atoms): 448 s on 32 vCPUs (AMD EPYC).", "rev-vdW-DF2 relaxation of a molecule in VASP, with the learned potential PET-MAD-S choosing the steps (2 atoms): 160 s on 8 vCPUs (AMD EPYC).", "single points of a molecule in VASP, in rev-vdW-DF2, optB88-vdW, BEEF-vdW (2 atoms): 206 s on 8 vCPUs (AMD EPYC).", "single points of a molecule in VASP, in r²SCAN+rVV10 (2 atoms): 183 s on 8 vCPUs (AMD EPYC).", "search over packings with the learned potential PET-MAD-S and D3 (54 atoms): 148 s on 16 vCPUs (Intel Xeon).", "rev-vdW-DF2 relaxation in VASP, with the learned potential PET-MAD-S choosing the steps, 6 runs (54 to 116 atoms): 1,013 to 4,467 s each on 32 vCPUs (AMD EPYC, Intel Xeon).", "rev-vdW-DF2 relaxation in VASP, with the learned potential PET-MAD-S choosing the steps, 5 runs (16 to 40 atoms): 409 to 1,604 s each on 16 vCPUs (AMD EPYC).", "single points in VASP, in rev-vdW-DF2, optB88-vdW, BEEF-vdW, 3 runs (54 to 116 atoms): 1,206 to 3,491 s each on 32 vCPUs (AMD EPYC, Intel Xeon).", "single points in VASP, in rev-vdW-DF2, optB88-vdW, BEEF-vdW, 3 runs (16 to 40 atoms): 1,307 to 3,992 s each on 16 vCPUs (AMD EPYC).", "single points in VASP, in r²SCAN+rVV10, 4 runs (16 to 116 atoms): 2,299 to 9,205 s each on 32 vCPUs (AMD EPYC, Intel Xeon).", "single points in VASP, in rev-vdW-DF2, with spin, 2 runs (54 to 116 atoms): 634 to 1,490 s each on 32 vCPUs (AMD EPYC).", "search over packings with the learned potential PET-MAD-S and D3 (116 atoms): 505 s on 32 vCPUs (AMD EPYC)."]}